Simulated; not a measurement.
{"title": "Electromigration barriers: the Ta antisite with a vacancy in TaSi2", "crystal": {"formula": "TaSi2", "structure": "C40", "space group": "P6_222 (180)", "r²SCAN conventional cell's edges in Å, and its angles": [4.777, 4.777, 6.557, 90.0, 90.0, 120.0]}, "method": "Plane-wave PAW DFT in our DFT code, in a periodic cell of 162 sites, at the perfect crystal's lattice at 0 K, with no spin–orbit coupling or zero-point energy. The learned potential PET-MAD proposed the starting structures, and gives none of the values. Structures and vibrations are r²SCAN's, without spin, with 0.25 eV of Gaussian smearing and k-points about 0.25 Å⁻¹ apart. Energies are single points on an interpolated mesh that is three times as fine, extrapolated from 0.15 eV of smearing to none, each with a search for lower electronic and magnetic states at 0.25 Å⁻¹. PBEsol and RPBE take those structures, scaled to their own volumes of the crystal. The smooth cutoff's middle is 360 eV in r²SCAN and 360 eV in the others. Each energy is corrected to zero pressure, by r²SCAN's stress and bulk modulus. The vibrations of the saddle of hop 3, the saddle of hop 8 and the saddle of hop 9 were run separately, in 106 minutes on an H100, and aren't among its listed runs.", "lab_check": "This method missed its lab check. The main method differed from the measured values of 12 energies of vacancies' formation and migration by 12% on average; 5 elements' activation energies of self-diffusion by 3% on average; 5 elements' diffusion coefficients at high temperatures by a factor of 6.9 on average (all too low); 7 tracers' activation energies in compounds by 27% on average (5 too high); and 4 tracers' diffusion coefficients in compounds by a factor of 110 on average (all too low). Those are in Al, Co, Cu, Mo, MoSi2, Ni2Si, Ni3Al, NiAl, TiAl and W, and we found no firm value for Ru, Rh or Ir. Only the compounds' tracers were outside our limits. Compounds were taken as exactly stoichiometric, though a slight excess of one element can move their energies by more than these misses.", "our_tests": "In r²SCAN, in five or six crystals of high symmetry, cells of over twice the size moved 24 single defects' formation energies by 2% on average (0.13 eV at most), and 10 vacancies' barriers by 2% (0.08 eV). One of those cells' 9 searches for an interstitial missed its lowest form, by 0.2 eV. Denser k-points moved such energies by under 1% on average, and prefactors by up to threefold. A second search, on another potential, repeated 20 of 20 defects' barriers, and VASP's single points differed on 13 by under 1% on average (0.04 eV at most). A search can still miss a lower form or route. ", "about": "As this defect travels it carries 2 Si atoms the other way and 1 Ta atom with it. A migration barrier is the highest saddle of the lowest route found on which the defect advances without end, over the lowest form that has the same atoms, which needn't lie on that route. How much it carries depends on its number too, so the activation energy adds its formation energy, with atoms taken from or given to the bulk. That is an effective energy at 300 °C, with the chemical potentials that the bulk's single defects set at the exact composition. Rates are from classical harmonic transition-state theory, with the forms in equilibrium with each other, and are poor for barriers under about 0.15 eV. All methods use r²SCAN's vibrations of all the free atoms, in which any mode under 1.0 THz counts as that, but for a saddle's unstable one. Diffusion is that of a walk on the listed hops. A hop with no prefactor of its own takes that of r²SCAN's limiting one, and a form with no vibrations of its own takes the entropy of r²SCAN's lowest. The walk's count of parallel paths can be threefold off. The temperatures stand for a working chip, an accelerated test and the hottest step in making its wiring, at zero pressure. The current's force isn't calculated here. Lengths are in Å, volumes in Å³, charges in e and moments in μB. Directions have three indices. Bader charges are rough, and are left out where the program found their basins unstable.", "search": {"about": "The potential tried hops of near atoms of either element into an empty site, and of two in a chain where one alone fell back. The defect had to stay within about 5 Å across, with at most three further misplaced atoms or empty sites. It sought no saddle over 7 eV. r²SCAN screened the likely hops by single points, and refined the lowest routes by climbing-image elastic bands.", "on the potential": {"forms": 77, "elastic bands": 218}, "in r²SCAN": {"single points": 45, "relaxations": 9, "elastic bands": 12}}, "effective formation energy of its lowest form, eV": {"r²SCAN": 3.95, "PBEsol": 3.91, "RPBE": 3.56, "spread": "0.39 eV, or 10% of their mean size"}, "binding energy of form 1 against its parts far apart (Si vacancy and Ta on Si's site), in eV, positive if bound": {"r²SCAN": 1.44, "PBEsol": 1.38, "RPBE": 1.29}, "supercell": [[0.0, 0.0, -13.1139], [-7.1649, -12.41, 0.0], [-14.3298, 0.0, 0.0]], "perfect crystal, in r²SCAN": {"Si": {"mean Bader charge": -0.47, "mean Bader volume": 14.7}, "Ta": {"mean Bader charge": 0.94, "mean Bader volume": 13.8}}, "forms, with energies over each method's lowest": [{"form": 1, "energy, eV": {"r²SCAN": 0.0, "PBEsol": 0.0, "RPBE": 0.0}, "in r²SCAN": {"parts": [{"part": "Si vacancy", "neighbours": {"Ta": "1 at 1.75, 2 at 2.61, 3 at 2.88", "Si": "2 at 2.48, 2 at 2.75, 2 at 3.23"}, "neighbours in the perfect cell": {"Si": "2 at 2.55, 1 at 2.62, 2 at 2.83, 2 at 3.15", "Ta": "2 at 2.60, 2 at 2.72, 1 at 2.83"}, "neighbours' mean Bader charges": {"Ta": 0.87, "Si": -0.6}}, {"part": "Ta on Si's site", "neighbours": {"Si": "2 at 2.56, 2 at 2.64", "Ta": "2 at 2.62, 2 at 2.98"}, "Bader charge": 0.74, "Bader volume": 16.0}], "the parts' distances from each other, from an antisite's lattice site": [2.62], "other atoms far off any site, with that distance": [["Ta", 0.87]], "structure": {"elements, in order": "Si106Ta55", "positions": [[-15.5987, -4.8004, -1.0717], [-13.1998, -4.8205, -5.4917], [-14.2551, -6.8692, -3.3038], [-10.6921, -7.5889, -1.0982], [-13.191, -7.5889, -5.4586], [-11.9416, -5.4363, -9.8354], [-15.5988, -4.7982, -7.6661], [-13.0713, -4.7746, -12.0482], [-14.3304, -6.9632, -9.8422], [-10.6933, -7.604, -7.6508], [-13.1897, -7.6039, -12.02], [-7.1213, -5.4621, -3.2771], [-10.6832, -4.8205, -1.065], [-8.2845, -4.8004, -5.4853], [-9.6281, -6.8691, -3.2531], [-5.9025, -7.6269, -1.088], [-8.443, -7.6056, -5.4414], [-7.1621, -5.4496, -9.8325], [-10.8118, -4.7746, -7.6227], [-8.2843, -4.7982, -12.0047], [-9.5527, -6.9633, -9.8286], [-5.9129, -7.6288, -7.6513], [-8.4165, -7.6255, -12.0157], [-9.6241, -1.3519, -3.2874], [-13.1494, -0.7024, -1.1215], [-10.7338, -0.7025, -5.4354], [-8.2513, -3.477, -1.0419], [-10.7787, -3.4588, -5.3747], [-9.5578, -1.3175, -9.8286], [-13.1925, -0.6758, -7.6402], [-10.6906, -0.6758, -12.0307], [-11.9416, -2.8339, -9.8354], [-8.2967, -3.4828, -7.6456], [-10.807, -3.4941, -12.035], [-16.7618, -5.4622, -3.2798], [-6.0012, -4.7922, -1.0827], [-3.552, -4.7923, -5.4742], [-4.7766, -6.963, -3.2784], [-15.4401, -7.6056, -1.1155], [-17.9806, -7.6269, -5.4689], [-16.721, -5.4496, -9.8383], [-6.0299, -4.7931, -7.6553], [-3.5233, -4.7931, -12.0155], [-4.7766, -6.9751, -9.8354], [-15.4666, -7.6255, -7.655], [-17.9702, -7.6288, -12.0195], [-4.7766, -1.2889, -3.2785], [-8.4243, -0.6618, -1.1022], [-5.916, -0.6448, -5.4674], [-7.1085, -2.7942, -3.2776], [-3.5314, -3.4807, -1.0846], [-6.0218, -3.4807, -5.4723], [-4.7766, -1.3047, -9.8354], [-8.4224, -0.6613, -7.6446], [-5.9125, -0.6442, -12.0169], [-7.1659, -2.8278, -9.8293], [-3.5294, -3.4804, -7.659], [-6.0239, -3.4804, -12.0118], [-14.328, -9.5545, -3.2772], [-17.9573, -8.9387, -1.0905], [-15.4694, -8.9268, -5.462], [-16.7098, -11.1081, -3.276], [-13.0755, -11.7451, -1.0937], [-15.5934, -11.762, -5.46], [-14.3312, -9.5852, -9.8364], [-17.9738, -8.9414, -7.6496], [-15.4627, -8.924, -12.027], [-16.7205, -11.108, -9.8341], [-13.0791, -11.749, -7.6487], [-15.5806, -11.7578, -12.0229], [-14.2591, -1.3519, -3.2695], [-3.6372, -0.6447, -1.0895], [-1.129, -0.6618, -5.4548], [-2.4447, -2.7943, -3.2793], [-13.1045, -3.4585, -1.1823], [-15.6317, -3.477, -5.5151], [-14.3253, -1.3176, -9.8423], [-3.6408, -0.6441, -7.6539], [-1.1309, -0.6613, -12.0263], [-2.3874, -2.8278, -9.8415], [-13.076, -3.4942, -7.6357], [-15.5865, -3.4828, -12.0252], [-9.5551, -9.5544, -3.2797], [-13.1884, -8.9103, -1.0949], [-10.6947, -8.9103, -5.4619], [-11.9415, -11.0773, -3.2784], [-8.2897, -11.762, -1.097], [-10.8076, -11.7451, -5.4633], [-9.5518, -9.5852, -9.8344], [-13.2011, -8.9253, -7.6474], [-10.682, -8.9253, -12.0233], [-11.9415, -11.0951, -9.8354], [-8.3025, -11.7578, -7.6479], [-10.8041, -11.749, -12.0221], [-19.1065, -9.5833, -3.2784], [-8.4137, -8.9268, -1.0948], [-5.9259, -8.9387, -5.4664], [-7.1733, -11.1081, -3.2809], [-17.841, -11.7705, -1.0911], [-20.372, -11.7704, -5.4658], [-19.1065, -9.597, -9.8354], [-8.4203, -8.924, -7.6438], [-5.9093, -8.9414, -12.0212], [-7.1625, -11.108, -9.8367], [-17.8547, -11.7745, -7.6379], [-20.3582, -11.7745, -12.0329], [-15.5732, -6.2131, -5.4753], [-13.1134, -6.1966, -1.0746], [-11.9416, -8.2443, -3.2785], [-15.5283, -6.21, -12.0194], [-13.1384, -6.2153, -7.6637], [-11.9416, -8.2721, -9.8354], [-10.7697, -6.1966, -5.4823], [-8.3099, -6.2132, -1.0816], [-7.163, -8.2667, -3.2784], [-10.7446, -6.2154, -12.0071], [-8.3548, -6.21, -7.6514], [-7.1633, -8.2792, -9.8342], [-13.1625, -2.1086, -5.4651], [-10.7206, -2.1087, -1.0919], [-9.3627, -4.1001, -3.2529], [-13.1298, -2.08, -12.0327], [-10.7533, -2.08, -7.6382], [-9.5546, -4.1394, -9.831], [-5.966, -6.2145, -5.474], [-3.5873, -6.2145, -1.0829], [-16.7201, -8.2668, -3.2785], [-5.9642, -6.2101, -12.0129], [-3.5891, -6.2101, -7.6579], [-16.7198, -8.2792, -9.8366], [-8.3499, -2.0737, -5.4537], [-5.9464, -2.059, -1.0777], [-4.7766, -4.1258, -3.2785], [-8.3583, -2.0634, -12.0137], [-5.9655, -2.0657, -7.6536], [-4.7766, -4.1358, -9.8354], [-17.9181, -10.3529, -5.457], [-15.5176, -10.3412, -1.0923], [-7.1649, 0.0117, -3.2782], [-17.91, -10.3512, -12.0216], [-15.5254, -10.3483, -7.6478], [-7.1674, -0.0002, -9.8313], [-3.6068, -2.059, -5.4792], [-1.2034, -2.0737, -1.1032], [-14.5204, -4.1002, -3.304], [-3.5877, -2.0657, -12.0172], [-1.1949, -2.0634, -7.6571], [-14.3285, -4.1394, -9.8398], [-13.1407, -10.3344, -5.4615], [-10.7424, -10.3344, -1.0953], [-2.3883, 0.0117, -3.2787], [-13.1333, -10.3352, -12.0228], [-10.7497, -10.3352, -7.6481], [-2.3858, -0.0002, -9.8396], [-8.3655, -10.3412, -5.4646], [-5.965, -10.3529, -1.0998], [-11.9415, 0.0609, -3.2785], [-8.3577, -10.3483, -12.023], [-5.9731, -10.3511, -7.6492], [-11.9415, -0.0113, -9.8354], [-11.9415, -4.5757, -3.2783]]}}}, {"form": 2, "energy, eV": {"r²SCAN": 0.54, "PBEsol": 0.47, "RPBE": 0.5}, "in r²SCAN": {"parts": ["Si vacancy", "Ta on Si's site"], "the parts' distances from each other, from an antisite's lattice site": [2.55], "other atoms far off any site, with that distance": [["Ta", 1.28]]}}, {"form": 3, "energy, eV": {"r²SCAN": 1.15, "PBEsol": 1.13, "RPBE": 1.06}, "in r²SCAN": {"parts": ["Si vacancy", "Ta on Si's site"], "the parts' distances from each other, from an antisite's lattice site": [3.15]}}, {"form": 4, "energy, eV": {"r²SCAN": 1.37, "PBEsol": 1.33, "RPBE": 1.25}, "in r²SCAN": {"parts": ["Si vacancy", "Ta on Si's site"], "the parts' distances from each other, from an antisite's lattice site": [3.33]}}, {"form": 5, "energy, eV": {"r²SCAN": 1.49, "PBEsol": 1.43, "RPBE": 1.35}, "in r²SCAN": {"parts": ["Si vacancy", "Ta on Si's site"], "the parts' distances from each other, from an antisite's lattice site": [4.78]}}, {"form": 6, "energy, eV": {"r²SCAN": 1.49, "PBEsol": 1.44, "RPBE": 1.35}, "in r²SCAN": {"parts": ["Si vacancy", "Ta on Si's site"], "the parts' distances from each other, from an antisite's lattice site": [5.45]}}, {"form": 7, "energy, eV": {"r²SCAN": 1.53, "PBEsol": 1.47, "RPBE": 1.38}, "in r²SCAN": {"parts": ["Si vacancy", "Ta on Si's site"], "the parts' distances from each other, from an antisite's lattice site": [4.78]}}, {"form": 8, "energy, eV": {"r²SCAN": 1.54, "PBEsol": 1.46, "RPBE": 1.4}, "in r²SCAN": {"parts": ["Si vacancy", "Ta on Si's site"], "the parts' distances from each other, from an antisite's lattice site": [2.83]}}], "hops, with energies likewise": [{"hop": 1, "from form": 1, "to form": 1, "moves": ["Ta goes 0.88 Å along about ⟨120⟩"], "saddle, eV": {"r²SCAN": 0.11, "PBEsol": 0.1, "RPBE": 0.09}}, {"hop": 2, "from form": 1, "to form": 5, "moves": ["Si goes 2.58 Å along about ⟨1-10⟩, from Si's site to Si's site"], "saddle, eV": {"r²SCAN": 1.59, "PBEsol": 1.53, "RPBE": 1.44}}, {"hop": 3, "from form": 3, "to form": 1, "moves": ["Si goes 2.41 Å along about ⟨-112⟩, from Si's site to Si's site"], "saddle, eV": {"r²SCAN": 1.6, "PBEsol": 1.62, "RPBE": 1.52}, "r²SCAN Vineyard prefactor from form 1, THz": 9.3}, {"hop": 4, "from form": 2, "to form": 3, "moves": ["Si goes 2.53 Å along about ⟨210⟩, from Si's site to Si's site", "Ta goes 1.27 Å along about ⟨1-12⟩, from off the sites to Si's site"], "saddle, eV": {"r²SCAN": 1.68, "PBEsol": 1.67, "RPBE": 1.58}, "r²SCAN Vineyard prefactor from form 1, THz": 11.0}, {"hop": 5, "from form": 4, "to form": 2, "moves": ["Si goes 2.69 Å along about ⟨120⟩, from Si's site to Si's site", "Ta goes 1.29 Å along about ⟨212⟩, from Si's site to off the sites"], "saddle, eV": {"r²SCAN": 1.77, "PBEsol": 1.76, "RPBE": 1.63}}, {"hop": 6, "from form": 6, "to form": 5, "moves": ["Si goes 2.56 Å along about ⟨1-10⟩, from Si's site to Si's site"], "saddle, eV": {"r²SCAN": 2.03, "PBEsol": 2.01, "RPBE": 1.87}}, {"hop": 7, "from form": 7, "to form": 8, "moves": ["Si goes 2.55 Å along about ⟨210⟩, from Si's site to Si's site"], "saddle, eV": {"r²SCAN": 2.06, "PBEsol": 2.0, "RPBE": 1.88}}, {"hop": 8, "from form": 6, "to form": 7, "moves": ["Si goes 2.43 Å along about ⟨120⟩, from Si's site to Si's site"], "saddle, eV": {"r²SCAN": 2.26, "PBEsol": 2.21, "RPBE": 2.1}, "r²SCAN Vineyard prefactor from form 1, THz": 38.0}, {"hop": 9, "from form": 8, "to form": 4, "moves": ["Si goes 2.35 Å along about ⟨-112⟩, from Si's site to Si's site"], "saddle, eV": {"r²SCAN": 2.3, "PBEsol": 2.21, "RPBE": 2.07}, "r²SCAN Vineyard prefactor from form 1, THz": 22.0}, {"hop": 10, "from form": 8, "to form": 8, "moves": ["Ta goes 2.23 Å along about ⟨210⟩, from Si's site to Si's site"], "saddle, eV": {"r²SCAN": 2.49, "PBEsol": 2.31, "RPBE": 2.24}, "r²SCAN Vineyard prefactor from form 1, THz": 3.7}], "directions": {"in the basal plane": {"the hops in one period of r²SCAN's route, each in some orientation and sense": [10, 9, 5, 4, 3, 1, 2, 6, 8, 7], "limiting hop": {"r²SCAN": 10, "PBEsol": 10, "RPBE": 10}, "migration barrier, eV": {"r²SCAN": 2.49, "PBEsol": 2.31, "RPBE": 2.24, "spread": "0.25 eV, or 11% of their mean size"}, "activation energy, with its formation, eV": {"r²SCAN": 6.44, "PBEsol": 6.22, "RPBE": 5.8, "spread": "0.64 eV, or 10% of their mean size"}, "r²SCAN migration volume": 3.5, "rates": {"r²SCAN unstable mode, i THz": 2.2, "r²SCAN Vineyard prefactor from form 1, in the fixed cell, THz": 3.7, "prefactor with thermal expansion, as used, THz": 12.0, "log10 of the passages over one such saddle each way, per second, over the number of defects in the lowest form": {"100 °C": {"r²SCAN": -20.5, "PBEsol": -18.1, "RPBE": -17.1, "spread": 3.4}, "300 °C": {"r²SCAN": -8.8, "PBEsol": -7.2, "RPBE": -6.6, "spread": 2.2}, "400 °C": {"r²SCAN": -5.5, "PBEsol": -4.2, "RPBE": -3.7, "spread": 1.8}}}, "log10 of the defect's own diffusion coefficient at 300 °C, in cm²/s": {"r²SCAN": -23.7, "PBEsol": -22.2, "RPBE": -21.5}, "limiting saddle, in r²SCAN": {"moving atoms": [{"element": "Ta", "off the straight line": 0.08, "neighbours": {"Si": "2 at 2.53", "Ta": "3 at 2.61, 2 at 3.12"}, "Bader charge": 0.5, "Bader volume": 17.3}], "structure": {"elements, in order": "Si106Ta55", "positions": [[-15.5295, -4.7997, -1.1023], [-13.0739, -4.7319, -5.4922], [-10.742, -7.6104, -1.1023], [-13.1974, -7.6781, -5.4922], [-11.9313, -5.4456, -9.8249], [-15.5763, -4.7978, -7.6468], [-13.0664, -4.7381, -11.948], [-14.34, -6.9644, -9.8249], [-10.6951, -7.6122, -7.6468], [-13.205, -7.6719, -11.948], [-7.1788, -5.4637, -3.2784], [-10.8901, -4.8318, -1.1808], [-8.3117, -4.7971, -5.4641], [-9.6661, -6.9148, -3.259], [-5.9048, -7.6121, -1.0908], [-8.4406, -7.6093, -5.4405], [-7.1712, -5.4495, -9.8338], [-10.8207, -4.7828, -7.646], [-8.3095, -4.7969, -12.0218], [-9.5534, -6.9629, -9.8284], [-5.9099, -7.6142, -7.6478], [-8.4244, -7.6209, -12.0206], [-9.5652, -1.3207, -3.2802], [-13.1856, -0.6534, -1.0909], [-10.6894, -0.6556, -5.4592], [-11.9507, -2.9142, -3.2713], [-8.3224, -3.4915, -1.0872], [-10.8251, -3.5009, -5.4379], [-9.5565, -1.3119, -9.8322], [-13.1948, -0.6457, -7.6562], [-10.6896, -0.6561, -12.0207], [-11.9299, -2.8158, -9.8435], [-8.3045, -3.4841, -7.6486], [-10.7953, -3.5011, -12.0511], [-16.6052, -5.4952, -3.259], [-6.0368, -4.7979, -1.0907], [-3.5009, -4.8006, -5.4404], [-4.7627, -6.9464, -3.2784], [-15.3814, -7.5783, -1.1806], [-17.9597, -7.6129, -5.464], [-16.718, -5.4471, -9.8284], [-6.0316, -4.7958, -7.6478], [-3.5171, -4.7891, -12.0206], [-4.7704, -6.9605, -9.8337], [-15.4507, -7.6272, -7.646], [-17.9619, -7.6131, -12.0217], [-4.7845, -1.3269, -3.2764], [-8.4244, -0.6592, -1.0926], [-5.9162, -0.667, -5.4646], [-7.1823, -2.8443, -3.2726], [-3.5197, -3.4883, -1.0899], [-6.0361, -3.491, -5.4608], [-4.7794, -1.3138, -9.8364], [-8.4202, -0.6565, -7.646], [-5.9158, -0.6626, -12.0226], [-7.1696, -2.83, -9.8339], [-3.5266, -3.4885, -7.6506], [-6.0371, -3.4871, -12.0197], [-14.3207, -9.496, -3.2712], [-17.949, -8.9185, -1.0871], [-15.4463, -8.909, -5.4378], [-16.7062, -11.0893, -3.2802], [-13.0857, -11.7566, -1.0909], [-15.582, -11.7544, -5.4591], [-14.3415, -9.5942, -9.8435], [-17.9668, -8.9258, -7.6486], [-15.4761, -8.9089, -12.0511], [-16.7149, -11.0981, -9.8322], [-13.0766, -11.7643, -7.6562], [-15.5818, -11.7538, -12.0207], [-14.3285, -1.2586, -3.2772], [-3.6474, -0.6619, -1.0931], [-1.1422, -0.6469, -5.4732], [-2.4319, -2.7998, -3.2749], [-13.0843, -3.5159, -1.1011], [-15.6104, -3.4646, -5.5109], [-14.3264, -1.3055, -9.8412], [-3.6404, -0.6597, -7.6559], [-1.1322, -0.6542, -12.0193], [-2.3933, -2.8276, -9.8389], [-13.073, -3.4635, -7.6572], [-15.5853, -3.4785, -12.021], [-9.5097, -9.6103, -3.275], [-13.1871, -8.8941, -1.101], [-10.6609, -8.9454, -5.511], [-11.9429, -11.1514, -3.2771], [-8.2941, -11.7481, -1.0932], [-10.7994, -11.7631, -5.4732], [-9.5482, -9.5824, -9.8389], [-13.1984, -8.9465, -7.6572], [-10.686, -8.9315, -12.021], [-11.945, -11.1045, -9.8412], [-8.3012, -11.7503, -7.656], [-10.8093, -11.7558, -12.0193], [-19.0891, -9.5656, -3.2726], [-8.4219, -8.9217, -1.0899], [-5.9054, -8.9189, -5.4609], [-7.1571, -11.0831, -3.2764], [-17.847, -11.7508, -1.0926], [-20.3552, -11.743, -5.4646], [-19.1018, -9.5799, -9.8339], [-8.415, -8.9215, -7.6505], [-5.9044, -8.9229, -12.0198], [-7.1621, -11.0962, -9.8364], [-17.8512, -11.7535, -7.646], [-20.3556, -11.7474, -12.0225], [-15.4928, -6.2, -5.4799], [-13.1357, -6.2051, -0.8335], [-11.861, -8.4792, -3.3145], [-15.5177, -6.2018, -12.0129], [-13.1357, -6.205, -7.6825], [-11.9318, -8.2877, -9.8169], [-10.7786, -6.2099, -5.4798], [-8.3715, -6.2127, -1.0938], [-7.1632, -8.2647, -3.2759], [-10.7537, -6.2082, -12.0129], [-8.368, -6.207, -7.6419], [-7.1611, -8.2698, -9.8366], [-13.1397, -2.0443, -5.4661], [-10.7543, -2.0633, -1.0933], [-9.5476, -4.1471, -3.2755], [-13.1289, -2.0484, -12.019], [-10.7482, -2.0649, -7.6442], [-9.5539, -4.1328, -9.833], [-5.9708, -6.205, -5.4617], [-3.5701, -6.1973, -1.0937], [-16.7239, -8.263, -3.2754], [-5.9708, -6.205, -12.0147], [-3.5736, -6.203, -7.6419], [-16.7175, -8.2772, -9.833], [-8.3706, -2.0767, -5.4641], [-5.9764, -2.0779, -1.0919], [-4.7783, -4.1454, -3.2758], [-8.3635, -2.0711, -12.019], [-5.9711, -2.0772, -7.6504], [-4.7804, -4.1402, -9.8366], [-17.9008, -10.3333, -5.4641], [-15.5171, -10.3468, -1.0932], [-7.1683, -0.0031, -3.2783], [-17.9079, -10.3389, -12.0189], [-15.5232, -10.345, -7.6441], [-7.1672, -0.0072, -9.8353], [-3.6031, -2.0682, -5.4746], [-1.1973, -2.0563, -1.0859], [-14.4103, -3.9308, -3.3145], [-3.5865, -2.0708, -12.0187], [-1.1978, -2.0553, -7.6662], [-14.3396, -4.1224, -9.8169], [-13.1317, -10.3657, -5.4661], [-10.7442, -10.3537, -1.0859], [-2.3883, 0.0, -3.2755], [-13.1424, -10.3616, -12.019], [-10.7438, -10.3547, -7.6662], [-2.3883, 0.0, -9.8393], [-8.3384, -10.3419, -5.4746], [-5.9651, -10.3321, -1.0919], [-11.9382, 0.0032, -3.2783], [-8.3551, -10.3392, -12.0188], [-5.9704, -10.3328, -7.6504], [-11.9392, 0.0072, -9.8353], [-13.1356, -6.205, -3.432]]}}}, "along c": {"the hops in one period of r²SCAN's route, each in some orientation and sense": [4, 3, 3, 4, 4, 3, 3, 4, 4, 3, 1, 3, 4], "limiting hop": {"r²SCAN": 4, "PBEsol": 4, "RPBE": 4}, "migration barrier, eV": {"r²SCAN": 1.68, "PBEsol": 1.67, "RPBE": 1.58, "spread": "0.10 eV, or 6% of their mean size"}, "activation energy, with its formation, eV": {"r²SCAN": 5.63, "PBEsol": 5.58, "RPBE": 5.14, "spread": "0.49 eV, or 9% of their mean size"}, "r²SCAN migration volume": 3.4, "rates": {"r²SCAN unstable mode, i THz": 3.0, "r²SCAN Vineyard prefactor from form 1, in the fixed cell, THz": 11.0, "prefactor with thermal expansion, as used, THz": 36.0, "log10 of the passages over one such saddle each way, per second, over the number of defects in the lowest form": {"100 °C": {"r²SCAN": -9.1, "PBEsol": -9.0, "RPBE": -7.8, "spread": 1.3}, "300 °C": {"r²SCAN": -1.2, "PBEsol": -1.1, "RPBE": -0.4, "spread": 0.8}, "400 °C": {"r²SCAN": 1.0, "PBEsol": 1.1, "RPBE": 1.7, "spread": 0.7}}}, "log10 of the defect's own diffusion coefficient at 300 °C, in cm²/s": {"r²SCAN": -16.9, "PBEsol": -16.9, "RPBE": -16.1}, "limiting saddle, in r²SCAN": {"moving atoms": [{"element": "Si", "off the straight line": 0.13, "neighbours": {"Si": "1 at 2.41, 1 at 2.46, 1 at 2.65", "Ta": "1 at 2.49, 1 at 2.52, 1 at 2.66"}, "Bader charge": -0.29, "Bader volume": 16.2}, {"element": "Ta", "off the straight line": 0.06, "neighbours": {"Si": "1 at 2.66, 2 at 2.68, 1 at 2.70, 1 at 2.78, 1 at 3.07, 1 at 3.21, 1 at 3.31", "Ta": "1 at 2.71, 1 at 2.75, 1 at 2.78, 1 at 2.80, 1 at 2.83"}, "Bader charge": 0.62, "Bader volume": 15.1}], "structure": {"elements, in order": "Si106Ta55", "positions": [[-15.5787, -4.7987, -1.0849], [-14.3132, -6.9066, -3.2701], [-10.7269, -7.5824, -1.0988], [-13.1691, -7.4926, -5.4451], [-11.9414, -5.4308, -9.828], [-15.5313, -4.8161, -7.6284], [-13.0683, -4.7637, -11.998], [-14.3272, -6.9533, -9.8269], [-10.6823, -7.6529, -7.7071], [-13.2054, -7.6339, -11.9839], [-7.1784, -5.4457, -3.2969], [-10.821, -4.8002, -1.0812], [-8.3709, -4.7344, -5.4769], [-9.5951, -6.9414, -3.2908], [-5.9148, -7.6171, -1.0905], [-8.3857, -7.6264, -5.4668], [-7.1657, -5.4447, -9.8366], [-10.7794, -4.7853, -7.6828], [-8.3, -4.8, -12.0236], [-9.5489, -6.9625, -9.8425], [-5.909, -7.6178, -7.6549], [-8.4262, -7.6207, -12.0264], [-9.576, -1.3804, -3.3017], [-13.1944, -0.6517, -1.0937], [-10.6794, -0.7454, -5.4513], [-11.9254, -2.846, -3.3486], [-8.312, -3.484, -1.0771], [-12.0234, -4.1712, -5.6454], [-9.5647, -1.3225, -9.8245], [-13.1983, -0.6328, -7.6685], [-10.6928, -0.6548, -12.0188], [-11.9501, -2.8236, -9.8272], [-8.3535, -3.4596, -7.6279], [-10.8218, -3.4838, -12.022], [-16.7266, -5.4405, -3.2711], [-6.0332, -4.7986, -1.0946], [-3.5233, -4.7832, -5.4626], [-4.783, -6.9556, -3.2779], [-15.4715, -7.6243, -1.0855], [-17.9724, -7.6208, -5.4617], [-16.7183, -5.4435, -9.8224], [-6.0391, -4.7915, -7.6496], [-3.5215, -4.797, -12.0168], [-4.7738, -6.9608, -9.8336], [-15.4532, -7.6225, -7.6494], [-17.9723, -7.6189, -12.0171], [-4.7757, -1.3195, -3.2775], [-8.4303, -0.6608, -1.1005], [-5.9088, -0.6498, -5.464], [-7.1639, -2.841, -3.2725], [-3.525, -3.4808, -1.0886], [-6.0314, -3.4928, -5.4643], [-4.7845, -1.313, -9.8335], [-8.4292, -0.6512, -7.651], [-5.9199, -0.6617, -12.0207], [-7.1717, -2.8321, -9.825], [-3.5221, -3.4854, -7.649], [-6.0343, -3.4849, -12.0205], [-14.3437, -9.5849, -3.2754], [-17.9747, -8.9298, -1.0925], [-15.4553, -8.9274, -5.4619], [-16.7219, -11.1095, -3.2791], [-13.0868, -11.7589, -1.0911], [-15.5944, -11.7511, -5.4625], [-14.3282, -9.5877, -9.8274], [-17.9716, -8.9373, -7.6488], [-15.4703, -8.9339, -12.0093], [-16.7247, -11.1028, -9.8309], [-13.0821, -11.7457, -7.6497], [-15.5858, -11.7606, -12.0174], [-14.3383, -1.3005, -3.2708], [-3.6453, -0.6588, -1.0907], [-1.1594, -0.6477, -5.4641], [-2.386, -2.8301, -3.2865], [-13.0582, -3.496, -1.1341], [-15.5335, -3.5197, -5.4951], [-14.3352, -1.3076, -9.8433], [-3.6471, -0.6576, -7.6515], [-1.1389, -0.6585, -12.0237], [-2.3917, -2.8317, -9.8346], [-13.1348, -3.4529, -7.6543], [-15.5877, -3.4807, -12.0233], [-9.5442, -9.5855, -3.2804], [-13.2129, -8.928, -1.0745], [-10.6795, -8.9355, -5.4876], [-11.9468, -11.1003, -3.2765], [-8.3032, -11.7552, -1.0933], [-10.8047, -11.7503, -5.464], [-9.555, -9.5865, -9.8447], [-13.1959, -8.9138, -7.6384], [-10.6924, -8.9269, -12.0281], [-11.9483, -11.1025, -9.837], [-8.3084, -11.7494, -7.6558], [-10.8137, -11.7568, -12.0203], [-19.1072, -9.5793, -3.2767], [-8.4247, -8.928, -1.0926], [-5.9096, -8.9278, -5.4632], [-7.1676, -11.0955, -3.2779], [-17.8574, -11.7564, -1.0956], [-20.3476, -11.7301, -5.4673], [-19.1046, -9.5855, -9.8364], [-8.41, -8.9351, -7.6615], [-5.9104, -8.93, -12.0232], [-7.1675, -11.0997, -9.8414], [-17.854, -11.7698, -7.6352], [-20.3609, -11.7549, -12.0254], [-15.5818, -6.2375, -5.4603], [-13.1822, -6.2163, -0.9861], [-11.9435, -8.3465, -3.2739], [-15.5251, -6.2064, -12.0065], [-13.1172, -6.1981, -7.6758], [-11.9486, -8.2795, -9.8349], [-10.6433, -6.2742, -5.5992], [-8.3551, -6.206, -1.0985], [-7.1651, -8.2716, -3.2739], [-10.7568, -6.2102, -12.0063], [-8.3606, -6.208, -7.6565], [-7.1625, -8.2749, -9.8458], [-13.1786, -1.975, -5.4807], [-10.7571, -2.0629, -1.0814], [-9.5464, -4.1484, -3.2312], [-13.136, -2.0613, -12.025], [-10.776, -2.072, -7.6513], [-9.5491, -4.1235, -9.8515], [-5.9726, -6.2037, -5.4693], [-3.5899, -6.206, -1.0895], [-16.7159, -8.2659, -3.2801], [-5.9749, -6.208, -12.02], [-3.5779, -6.2076, -7.641], [-16.7204, -8.2764, -9.8274], [-8.2916, -2.0288, -5.463], [-5.9722, -2.0721, -1.0926], [-4.7787, -4.1363, -3.2725], [-8.3668, -2.0734, -12.0165], [-5.9789, -2.0684, -7.6425], [-4.7784, -4.1361, -9.8348], [-17.9148, -10.3456, -5.4591], [-15.5347, -10.3457, -1.0887], [-7.1706, -0.0072, -3.2843], [-17.9103, -10.3427, -12.0213], [-15.5259, -10.3426, -7.6503], [-7.1709, -0.0043, -9.832], [-3.5785, -2.0686, -5.4681], [-1.1919, -2.0734, -1.0937], [-14.3684, -4.0975, -3.2939], [-3.587, -2.0713, -12.0172], [-1.2007, -2.0615, -7.6519], [-14.3412, -4.1369, -9.8399], [-13.1357, -10.3281, -5.4627], [-10.7475, -10.3455, -1.088], [-2.3974, 0.0079, -3.2733], [-13.141, -10.3504, -12.0184], [-10.7455, -10.3571, -7.6583], [-2.3923, -0.0023, -9.841], [-8.3533, -10.3411, -5.4688], [-5.9767, -10.3371, -1.0933], [-11.944, -0.0062, -3.284], [-8.3629, -10.3448, -12.0248], [-5.9774, -10.3313, -7.6557], [-11.9405, -0.0038, -9.8337], [-12.0013, -5.5464, -3.372]]}}}}, "for reference, copper's vacancy, calculated alike": {"migration barrier, eV": {"r²SCAN": 0.81, "PBEsol": 0.82, "RPBE": 0.69}, "activation energy, with its formation, eV": {"r²SCAN": 1.96, "PBEsol": 2.07, "RPBE": 1.68}}, "run_times": ["r²SCAN relaxation of the crystal, and its stresses in each functional, in our DFT code (9 atoms): 90 s on 16 vCPUs (AMD EPYC).", "r²SCAN relaxation in our DFT code, 9 runs (161 to 162 atoms): 30 to 176 s each on 16 vCPUs (AMD EPYC).", "r²SCAN single point, with a search for lower electronic states, in our DFT code, 19 runs (161 to 162 atoms): 32 to 50 s each on one H200.", "PBEsol single point, with a search for lower electronic states, in our DFT code, 19 runs (161 to 162 atoms): 20 to 32 s each on one H200.", "RPBE single point, with a search for lower electronic states, in our DFT code, 19 runs (161 to 162 atoms): 20 to 30 s each on one H200.", "r²SCAN vibrations in our DFT code, 5 runs (161 to 162 atoms): 19 to 1,861 s each on one H200.", "search for forms and paths on a learned potential (161 atoms): 3,652 s on 16 vCPUs (AMD EPYC).", "r²SCAN single points on proposed structures in our DFT code, 7 runs (161 atoms): 11 to 22 s each on one H200.", "r²SCAN single points on proposed structures in our DFT code (161 atoms): 21 s on one H100.", "r²SCAN climbing-image elastic band in our DFT code, 10 runs (161 atoms): 723 to 1,669 s each on 16 vCPUs (AMD EPYC).", "r²SCAN relaxation in our DFT code (161 atoms): 15 s on one H200.", "r²SCAN climbing-image elastic band in our DFT code, 2 runs (161 atoms): 30 to 32 s each on one H200."]}